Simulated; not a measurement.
{"material": "P6₃/mmc MoSe₂(0001) on F-43m BeTe(110)", "family": "junctions of semiconductors and insulators", "design": {"substrate": "BeTe", "film": "MoSe2", "fit": 1}, "method": "One abrupt interface between two stoichiometric slabs in vacuum, at 0 K, with the film strained to the substrate. Indices are on the axes of each space group's standard setting. Each crystal was relaxed beforehand in r²SCAN+rVV10 in VASP. The learned potential PET-MAD ranked its faces and endings, and with D3 chose the arrangement, and but for magnetic metals and some other magnets set the film's thinning and inner displacements and each slab's far face, which DFT holds as they are. r²SCAN+rVV10 in our DFT code (PAW, 480 eV, dipole correction) relaxed up to 6 Å on each side of the interface, and the same atoms of each slab alone, for up to three pairs of endings. The values are those of the pair with the highest work of separation less the cost of its two cuts, which is the potential's less what the bare slabs gain in DFT. Band edges are those of the unstrained bulk crystals in HSE06, plus any spin–orbit shift from r²SCAN in VASP, lined up by the atoms' potentials in each slab's middle, and followed to the interface along any field there.", "check_against_measurements": {"summary": "The valence offsets were compared with published measurements on 103 pairs, whatever face was measured, and the conduction offsets on 40, many of them derived from measured gaps. They were 0.91 and 0.93 eV off (root mean square). Half of the valence offsets were within 0.38 eV, but 19 missed by over 1 eV, and the worst by 3.9 eV. Sorted afterwards, those with a face that is said to be made neutral by a partly filled plane, or with a warning of a field, did no better than predicting no change, and those with a gap of over 6 eV were about 1.2 eV off. The work and the dipole are unchecked. About a fifth of the library was added after this comparison: most of its magnets, ordered alloys and semimetals, every crystal of over 24 atoms, and those with Pr, Nd or a noble gas.", "properties": {"valence offset": {"bar": "missed, with a mean error in a change of 0.92 eV, against a bar of 0.35 and 1.76 for predicting no change", "least_change_taken_as_resolved": "0.95 eV"}, "conduction offset": {"bar": "missed, with a mean error in a change of 0.70 eV, against a bar of 0.35 and 1.42 for predicting no change", "least_change_taken_as_resolved": "0.95 eV"}}}, "known_limit": "Our DFT code often warns that a k-mesh, which is shifted off Γ, lacks the crystal's symmetry. For 107 bulk crystals with that warning, the HSE06 gaps were within 0.1 eV of VASP's. Its effect on the slabs is untested.", "warnings": ["Nothing tests how far the two crystals would react in time, or whether this interface could be grown. Other faces, endings or oxygen contents can give very different values."], "substrate": {"formula": "BeTe", "space_group": "F-43m", "lattice_lengths_A": [5.645, 5.645, 5.645], "face": "(110)", "cells_in_the_ending": 1, "outer_planes_before_relaxing": "BeTe, BeTe at 2.0 Å", "on_the_relaxed_bare_face": "each element's outermost atom lies at a depth of 0.0 Å for Te and 0.6 Å for Be", "hse06_gap_eV": 2.38, "r2scan_rvv10_gap_without_spin_orbit_coupling_eV": 2.3, "spin_orbit_coupling_included": true, "bare_ionisation_energy_eV": 5.42, "bare_electron_affinity_eV": 3.03}, "film": {"formula": "MoSe2", "space_group": "P6_3/mmc", "lattice_lengths_A": [3.31, 3.31, 13.126], "face": "(0001)", "cells_in_the_ending": 1, "outer_planes_before_relaxing": "Se, Mo at 1.7 Å", "on_the_relaxed_bare_face": "each element's outermost atom lies at a depth of 0.0 Å for Se and 1.7 Å for Mo", "note": "The lattice lengths are the unstrained crystal's, and the bare levels the strained film's.", "hse06_gap_eV": 1.4, "r2scan_rvv10_gap_without_spin_orbit_coupling_eV": 1.0, "spin_orbit_coupling_included": true, "bare_ionisation_energy_eV": 5.37, "bare_electron_affinity_eV": 3.97}, "fit": "12 cells of MoSe₂(0001) on 5 of BeTe(110), with [1-210] along [1-11], in 112.7 Å² and 244 atoms; the film is strained by +0.5% and −1.5% in the plane and +0.6% along its normal", "values": {"valence_offset_eV": 0.16, "conduction_offset_eV": -0.82, "work_of_separation_J_per_m2": 0.22, "shortest_distance_across_A": 3.66, "interface_dipole_eV": 0.12, "alignment": "straddling (type I), with the lower conduction edge in MoSe₂ and the higher valence edge in MoSe₂"}, "standard_errors": {}, "definitions": {"valence_offset_eV": "The film's valence edge less the substrate's.", "conduction_offset_eV": "The film's conduction edge less the substrate's.", "work_of_separation_J_per_m2": "The energy to part the interface into two relaxed slabs, with the film still strained.", "shortest_distance_across_A": "The shortest distance between an atom of the substrate and one of the film.", "interface_dipole_eV": "How far joining raises the film's levels against the substrate's, from where a common vacuum level puts them."}, "search": ["the learned potential PET-MAD, with D3's dispersion, relaxed 32 placings, and has a work of separation of 0.25 J/m² for this one", "BeTe ends, before relaxing and in one cell of its face, in BeTe, BeTe at 2.0 Å", "MoSe₂ ends, before relaxing and in one cell of its face, in Se, Mo at 1.7 Å"], "other_endings": [], "bonding": "shortest distance across 3.66 Å (Se–Te, the film's atom first); contacts within 1.17 times their covalent radii and 0.7 Å of both atoms' shortest: none", "structure": {"cell_A": [[-7.983, 5.645, 0.0], [-3.992, -11.29, 0.0], [0.0, 0.0, 60.48]], "symbols": "Be Te Be Te Be Te Be Te Be Te Be Te Be Te Be Te Be Te Be Te Be Te Be Te Be Te Be Te Be Te Be Te Be Te Be Te Be Te Be Te Be Te Be Te Be Te Be Te Be Te Be Te Be Te Be Te Be Te Be Te Be Te Be Te Be Te Be Te Be Te Be Te Be Te Be Te Be Te Be Te Be Te Be Te Be Te Be Te Be Te Be Te Be Te Be Te Be Te Be Te Se Mo Se Se Mo Se Se Mo Se Se Mo Se Se Mo Se Se Mo Se Se Mo Se Se Mo Se Se Mo Se Se Mo Se Se Mo Se Se Mo Se Se Mo Se Se Mo Se Se Mo Se Se Mo Se Se Mo Se Se Mo Se Se Mo Se Se Mo Se Se Mo Se Se Mo Se Se Mo Se Se Mo Se Se Mo Se Se Mo Se Se Mo Se Se Mo Se Se Mo Se Se Mo Se Se Mo Se Se Mo Se Se Mo Se Se Mo Se Se Mo Se Se Mo Se Se Mo Se Se Mo Se Se Mo Se Se Mo Se Se Mo Se Se Mo Se Se Mo Se Se Mo Se Se Mo Se Se Mo Se Se Mo Se Se Mo Se", "substrate_atoms": 100, "positions_from_the_learned_potential_A": [[-5.98, -3.23, 8.46], [-7.98, -4.34, 7.81], [-7.98, -5.63, 9.9], [-5.98, -1.41, 9.98], [-5.99, -2.83, 11.97], [-7.98, -4.25, 11.94], [-7.98, -5.64, 13.94], [-5.99, -1.41, 13.94], [-5.99, -2.82, 15.94], [-7.98, -4.23, 15.94], [-7.98, -5.64, 17.93], [-5.99, -1.41, 17.93], [-5.99, -2.82, 19.93], [-7.98, -4.23, 19.93], [-7.99, -5.65, 21.9], [-5.99, -1.42, 21.92], [-5.99, -2.81, 23.96], [-7.99, -4.22, 23.89], [-7.99, -6.04, 25.4], [-5.99, -1.51, 26.04], [-5.98, 2.41, 8.46], [-7.98, 1.3, 7.81], [-7.98, 0.01, 9.9], [-9.98, -7.05, 9.98], [-5.99, 2.81, 11.97], [-7.98, 1.4, 11.94], [-7.98, -0.0, 13.94], [-9.98, -7.06, 13.94], [-5.99, 2.82, 15.94], [-7.98, 1.41, 15.94], [-7.98, 0.0, 17.93], [-5.99, 4.23, 17.93], [-5.99, 2.82, 19.93], [-7.98, 1.41, 19.93], [-7.98, -0.01, 21.9], [-5.99, 4.22, 21.92], [-5.99, 2.83, 23.95], [-7.99, 1.41, 23.91], [-7.99, -0.4, 25.43], [-5.98, 4.13, 26.02], [-1.99, -3.23, 8.46], [-3.99, -4.34, 7.81], [-3.99, -5.63, 9.9], [-1.99, -1.41, 9.98], [-1.99, -2.83, 11.97], [-3.99, -4.25, 11.94], [-3.99, -5.64, 13.94], [-2.0, -1.41, 13.94], [-2.0, -2.82, 15.94], [-3.99, -4.23, 15.94], [-3.99, -5.64, 17.93], [-2.0, -1.41, 17.93], [-2.0, -2.82, 19.93], [-3.99, -4.23, 19.93], [-3.99, -5.65, 21.9], [-2.0, -1.43, 21.93], [-2.0, -2.81, 23.97], [-3.99, -4.23, 23.91], [-4.0, -6.05, 25.43], [-1.99, -1.5, 26.03], [-5.98, -8.88, 8.46], [-3.99, 1.3, 7.81], [-3.99, 0.01, 9.9], [-5.98, -7.05, 9.98], [-5.99, -8.48, 11.97], [-3.99, 1.4, 11.94], [-3.99, -0.0, 13.94], [-5.99, -7.06, 13.94], [-5.99, -8.47, 15.94], [-3.99, 1.41, 15.94], [-3.99, -0.0, 17.93], [-5.99, -7.06, 17.93], [-5.99, -8.47, 19.93], [-3.99, 1.41, 19.93], [-3.99, -0.01, 21.9], [-5.99, -7.06, 21.92], [-5.99, -8.46, 23.95], [-4.0, 1.41, 23.89], [-4.0, -0.39, 25.42], [-6.0, -7.16, 26.01], [-9.97, -3.23, 8.46], [-3.99, -9.99, 7.81], [-3.99, -11.28, 9.9], [-9.98, -1.41, 9.98], [-9.98, -2.83, 11.97], [-3.99, -9.89, 11.94], [0.0, 0.0, 13.94], [-9.98, -1.41, 13.94], [-9.98, -2.82, 15.94], [-3.99, -9.88, 15.94], [-7.98, 5.64, 17.93], [-9.98, -1.41, 17.93], [-9.98, -2.82, 19.93], [-3.99, -9.88, 19.93], [-0.01, -0.01, 21.9], [-9.98, -1.42, 21.92], [-9.98, -2.82, 23.95], [-4.0, -9.87, 23.9], [-7.98, 5.25, 25.42], [-9.98, -1.54, 26.03], [-2.6, -1.14, 52.67], [-1.49, 0.42, 51.0], [-2.6, -1.14, 49.35], [-1.5, 0.41, 46.06], [-2.61, -1.15, 44.39], [-1.51, 0.41, 42.73], [-2.61, -1.15, 39.46], [-1.51, 0.41, 37.8], [-2.61, -1.15, 36.13], [-1.52, 0.4, 32.86], [-2.62, -1.16, 31.2], [-1.51, 0.4, 29.54], [-6.25, -9.14, 52.67], [-5.15, -7.58, 51.0], [-6.26, -9.14, 49.35], [-5.16, -7.59, 46.06], [-6.27, -9.15, 44.39], [-5.17, -7.59, 42.73], [-6.27, -9.15, 39.46], [-5.17, -7.59, 37.8], [-6.27, -9.15, 36.13], [-5.18, -7.6, 32.86], [-6.28, -9.16, 31.2], [-5.16, -7.6, 29.56], [-5.92, -5.84, 52.67], [-4.82, -4.28, 51.0], [-5.92, -5.84, 49.35], [-4.83, -4.3, 46.06], [-5.94, -5.86, 44.39], [-4.83, -4.29, 42.73], [-5.94, -5.86, 39.46], [-4.83, -4.29, 37.8], [-5.94, -5.86, 36.13], [-4.86, -4.3, 32.86], [-5.95, -5.86, 31.2], [-4.84, -4.31, 29.53], [-5.59, -2.55, 52.67], [-4.49, -0.99, 51.0], [-5.59, -2.55, 49.35], [-4.5, -1.0, 46.06], [-5.6, -2.56, 44.39], [-4.5, -1.0, 42.73], [-5.6, -2.56, 39.46], [-4.5, -1.0, 37.8], [-5.6, -2.56, 36.13], [-4.52, -1.01, 32.85], [-5.62, -2.58, 31.19], [-4.5, -1.02, 29.54], [-5.26, 0.74, 52.67], [-4.15, 2.3, 51.0], [-5.26, 0.74, 49.35], [-4.17, 2.29, 46.06], [-5.27, 0.73, 44.39], [-4.17, 2.29, 42.73], [-5.27, 0.73, 39.46], [-4.17, 2.29, 37.8], [-5.27, 0.73, 36.13], [-4.18, 2.28, 32.85], [-5.28, 0.72, 31.19], [-4.17, 2.28, 29.52], [-8.92, -7.25, 52.67], [-7.81, -5.69, 51.0], [-8.92, -7.26, 49.35], [-7.82, -5.71, 46.06], [-8.93, -7.27, 44.39], [-7.83, -5.71, 42.73], [-8.93, -7.27, 39.46], [-7.83, -5.71, 37.8], [-8.93, -7.27, 36.13], [-7.84, -5.72, 32.85], [-8.94, -7.28, 31.19], [-7.84, -5.72, 29.53], [-8.58, -3.96, 52.67], [-7.48, -2.4, 51.0], [-8.58, -3.96, 49.35], [-7.49, -2.41, 46.06], [-8.6, -3.97, 44.39], [-7.49, -2.41, 42.73], [-8.6, -3.97, 39.46], [-7.49, -2.41, 37.8], [-8.6, -3.97, 36.13], [-7.5, -2.43, 32.85], [-8.61, -3.99, 31.2], [-7.51, -2.43, 29.54], [-8.25, -0.67, 52.67], [-7.15, 0.89, 51.0], [-8.25, -0.67, 49.35], [-7.16, 0.88, 46.06], [-8.26, -0.68, 44.39], [-7.16, 0.88, 42.73], [-8.27, -0.68, 39.46], [-7.16, 0.88, 37.8], [-8.27, -0.68, 36.13], [-7.16, 0.86, 32.86], [-8.27, -0.69, 31.2], [-7.17, 0.87, 29.53], [-7.92, 2.62, 52.67], [-6.81, 4.18, 51.0], [-7.92, 2.62, 49.35], [-6.83, 4.17, 46.06], [-7.93, 2.61, 44.39], [-6.83, 4.17, 42.73], [-7.93, 2.61, 39.46], [-6.83, 4.17, 37.8], [-7.93, 2.61, 36.13], [-6.84, 4.16, 32.86], [-7.95, 2.59, 31.21], [-6.86, 4.16, 29.56], [-11.58, -5.37, 52.67], [-10.47, -3.81, 51.0], [-11.58, -5.37, 49.35], [-10.49, -3.83, 46.06], [-11.59, -5.39, 44.39], [-10.49, -3.82, 42.73], [-11.59, -5.38, 39.46], [-10.49, -3.82, 37.8], [-11.59, -5.38, 36.13], [-10.49, -3.84, 32.86], [-11.61, -5.39, 31.21], [-10.5, -3.84, 29.54], [-3.26, -7.72, 52.67], [-10.14, -0.52, 51.0], [-3.26, -7.73, 49.35], [-10.15, -0.53, 46.06], [-3.27, -7.74, 44.39], [-10.15, -0.53, 42.73], [-3.28, -7.74, 39.46], [-10.16, -0.53, 37.8], [-3.28, -7.74, 36.13], [-10.16, -0.54, 32.87], [-3.28, -7.75, 31.21], [-2.19, -6.18, 29.56], [-2.93, -4.43, 52.67], [-1.83, -2.87, 51.0], [-2.93, -4.43, 49.35], [-1.84, -2.88, 46.06], [-2.94, -4.45, 44.39], [-1.84, -2.88, 42.73], [-2.94, -4.44, 39.46], [-1.84, -2.88, 37.8], [-2.94, -4.44, 36.13], [-1.85, -2.89, 32.87], [-2.96, -4.46, 31.22], [-1.85, -2.91, 29.56]], "relaxed_positions_A": [[-5.98, -3.23, 8.46], [-7.98, -4.34, 7.81], [-7.98, -5.63, 9.9], [-5.98, -1.41, 9.98], [-5.99, -2.83, 11.97], [-7.98, -4.25, 11.94], [-7.98, -5.64, 13.94], [-5.99, -1.41, 13.94], [-5.99, -2.82, 15.94], [-7.98, -4.23, 15.94], [-7.98, -5.64, 17.93], [-5.99, -1.41, 17.93], [-5.99, -2.82, 19.93], [-7.98, -4.23, 19.93], [-7.98, -5.65, 21.9], [-5.99, -1.42, 21.93], [-5.99, -2.81, 23.96], [-7.98, -4.22, 23.89], [-7.99, -6.02, 25.42], [-5.99, -1.51, 26.05], [-5.98, 2.41, 8.46], [-7.98, 1.3, 7.81], [-7.98, 0.01, 9.9], [-9.98, -7.05, 9.98], [-5.99, 2.81, 11.97], [-7.98, 1.4, 11.94], [-7.98, 0.0, 13.94], [-9.98, -7.06, 13.94], [-5.99, 2.82, 15.94], [-7.98, 1.41, 15.94], [-7.98, 0.0, 17.93], [-5.99, 4.23, 17.93], [-5.99, 2.82, 19.93], [-7.98, 1.41, 19.93], [-7.98, -0.0, 21.91], [-5.99, 4.22, 21.92], [-5.99, 2.83, 23.95], [-7.99, 1.42, 23.91], [-7.99, -0.39, 25.45], [-5.98, 4.13, 26.02], [-1.99, -3.23, 8.46], [-3.99, -4.34, 7.81], [-3.99, -5.63, 9.9], [-1.99, -1.41, 9.98], [-1.99, -2.83, 11.97], [-3.99, -4.25, 11.94], [-3.99, -5.64, 13.94], [-2.0, -1.41, 13.94], [-2.0, -2.82, 15.94], [-3.99, -4.23, 15.94], [-3.99, -5.64, 17.93], [-2.0, -1.41, 17.93], [-2.0, -2.82, 19.93], [-3.99, -4.23, 19.93], [-3.99, -5.65, 21.91], [-2.0, -1.42, 21.93], [-2.0, -2.81, 23.97], [-3.99, -4.22, 23.91], [-3.99, -6.04, 25.44], [-2.0, -1.49, 26.04], [-5.98, -8.88, 8.46], [-3.99, 1.3, 7.81], [-3.99, 0.01, 9.9], [-5.98, -7.05, 9.98], [-5.99, -8.48, 11.97], [-3.99, 1.4, 11.94], [-3.99, 0.0, 13.94], [-5.99, -7.06, 13.94], [-5.99, -8.47, 15.94], [-3.99, 1.41, 15.94], [-3.99, 0.0, 17.93], [-5.99, -7.06, 17.93], [-5.99, -8.47, 19.93], [-3.99, 1.41, 19.93], [-3.99, -0.01, 21.9], [-5.99, -7.06, 21.92], [-5.99, -8.46, 23.95], [-4.0, 1.42, 23.9], [-4.0, -0.37, 25.44], [-6.0, -7.16, 26.02], [-9.97, -3.23, 8.46], [-3.99, -9.99, 7.81], [-3.99, -11.28, 9.9], [-9.98, -1.41, 9.98], [-9.98, -2.83, 11.97], [-3.99, -9.89, 11.94], [0.0, 0.0, 13.94], [-9.98, -1.41, 13.94], [-9.98, -2.82, 15.94], [-3.99, -9.88, 15.94], [-7.98, 5.64, 17.93], [-9.98, -1.41, 17.93], [-9.98, -2.82, 19.93], [-3.99, -9.88, 19.93], [-0.0, -0.01, 21.9], [-9.98, -1.42, 21.92], [-9.98, -2.81, 23.95], [-3.99, -9.87, 23.9], [-7.98, 5.27, 25.44], [-9.98, -1.53, 26.03], [-2.62, -1.16, 52.62], [-1.51, 0.4, 50.96], [-2.62, -1.16, 49.3], [-1.52, 0.38, 46.01], [-2.63, -1.18, 44.34], [-1.53, 0.39, 42.68], [-2.63, -1.18, 39.42], [-1.53, 0.39, 37.75], [-2.63, -1.18, 36.08], [-1.52, 0.4, 32.88], [-2.61, -1.17, 31.21], [-1.51, 0.4, 29.55], [-6.27, -9.16, 52.62], [-5.17, -7.6, 50.96], [-6.28, -9.16, 49.3], [-5.18, -7.61, 46.01], [-6.29, -9.17, 44.34], [-5.18, -7.61, 42.68], [-6.29, -9.17, 39.42], [-5.19, -7.61, 37.75], [-6.29, -9.17, 36.08], [-5.18, -7.6, 32.88], [-6.28, -9.16, 31.21], [-5.16, -7.6, 29.56], [-5.94, -5.87, 52.62], [-4.84, -4.31, 50.96], [-5.94, -5.87, 49.3], [-4.85, -4.32, 46.01], [-5.96, -5.88, 44.34], [-4.85, -4.32, 42.68], [-5.96, -5.88, 39.42], [-4.85, -4.32, 37.75], [-5.96, -5.88, 36.08], [-4.85, -4.3, 32.87], [-5.95, -5.87, 31.2], [-4.84, -4.31, 29.54], [-5.61, -2.57, 52.62], [-4.51, -1.01, 50.96], [-5.61, -2.58, 49.3], [-4.52, -1.03, 46.01], [-5.62, -2.59, 44.34], [-4.52, -1.03, 42.68], [-5.62, -2.59, 39.42], [-4.52, -1.03, 37.75], [-5.62, -2.59, 36.08], [-4.51, -1.01, 32.86], [-5.62, -2.58, 31.2], [-4.5, -1.01, 29.55], [-5.28, 0.72, 52.62], [-4.17, 2.28, 50.96], [-5.28, 0.72, 49.3], [-4.19, 2.27, 46.01], [-5.29, 0.71, 44.34], [-4.19, 2.27, 42.68], [-5.29, 0.71, 39.42], [-4.19, 2.27, 37.75], [-5.29, 0.71, 36.08], [-4.18, 2.28, 32.87], [-5.28, 0.72, 31.2], [-4.17, 2.28, 29.53], [-8.93, -7.28, 52.62], [-7.83, -5.72, 50.96], [-8.94, -7.28, 49.3], [-7.84, -5.73, 46.01], [-8.95, -7.29, 44.34], [-7.85, -5.73, 42.68], [-8.95, -7.29, 39.42], [-7.85, -5.73, 37.75], [-8.95, -7.29, 36.08], [-7.84, -5.72, 32.87], [-8.94, -7.28, 31.2], [-7.84, -5.72, 29.54], [-8.6, -3.99, 52.62], [-7.5, -2.42, 50.96], [-8.6, -3.99, 49.3], [-7.51, -2.44, 46.01], [-8.62, -4.0, 44.34], [-7.51, -2.44, 42.68], [-8.62, -4.0, 39.42], [-7.51, -2.44, 37.75], [-8.62, -4.0, 36.08], [-7.5, -2.43, 32.87], [-8.61, -3.99, 31.21], [-7.51, -2.43, 29.55], [-8.27, -0.69, 52.62], [-7.17, 0.87, 50.96], [-8.27, -0.69, 49.3], [-7.18, 0.85, 46.01], [-8.28, -0.71, 44.34], [-7.18, 0.86, 42.68], [-8.29, -0.7, 39.42], [-7.18, 0.86, 37.75], [-8.28, -0.71, 36.08], [-7.16, 0.86, 32.87], [-8.27, -0.69, 31.21], [-7.18, 0.87, 29.54], [-7.94, 2.6, 52.62], [-6.83, 4.16, 50.96], [-7.94, 2.6, 49.3], [-6.85, 4.15, 46.01], [-7.95, 2.59, 44.34], [-6.85, 4.15, 42.68], [-7.95, 2.59, 39.42], [-6.85, 4.15, 37.75], [-7.95, 2.59, 36.08], [-6.83, 4.16, 32.88], [-7.95, 2.59, 31.22], [-6.86, 4.16, 29.57], [-11.6, -5.4, 52.62], [-10.49, -3.84, 50.96], [-11.6, -5.4, 49.3], [-10.51, -3.85, 46.01], [-11.61, -5.41, 44.34], [-10.51, -3.85, 42.68], [-11.61, -5.41, 39.42], [-10.51, -3.85, 37.75], [-11.61, -5.41, 36.08], [-10.49, -3.84, 32.88], [-11.6, -5.39, 31.22], [-10.5, -3.84, 29.55], [-3.28, -7.75, 52.62], [-10.16, -0.54, 50.96], [-3.28, -7.75, 49.3], [-10.17, -0.56, 46.01], [-3.29, -7.76, 44.34], [-10.17, -0.56, 42.68], [-3.3, -7.76, 39.42], [-10.18, -0.55, 37.75], [-3.3, -7.76, 36.08], [-10.16, -0.54, 32.88], [-3.28, -7.75, 31.22], [-2.19, -6.18, 29.57], [-2.95, -4.46, 52.62], [-1.84, -2.9, 50.96], [-2.95, -4.46, 49.3], [-1.86, -2.91, 46.01], [-2.96, -4.47, 44.34], [-1.86, -2.91, 42.68], [-2.96, -4.47, 39.42], [-1.86, -2.91, 37.75], [-2.96, -4.47, 36.08], [-1.85, -2.89, 32.89], [-2.96, -4.45, 31.23], [-1.85, -2.91, 29.56]], "largest_force_eV_per_A": 0.025}, "run_times": ["structure search with the learned potential PET-MAD and D3 (244 atoms): 252 s on 16 vCPUs (Intel Xeon).", "r²SCAN+rVV10 potentials and edges of a bulk crystal in our DFT code, 2 runs (2 to 6 atoms): 4 to 5 s each on 16 vCPUs (AMD EPYC).", "HSE06 band edges of a bulk crystal in our DFT code, 2 runs (2 to 6 atoms): 6 to 9 s each on 16 vCPUs (AMD EPYC, Intel Xeon).", "r²SCAN+rVV10 relaxation of a slab in our DFT code, 3 runs (100 to 244 atoms): 42 to 855 s each on 16 vCPUs (AMD EPYC, Intel Xeon).", "r²SCAN+rVV10 single point of a slab in our DFT code, 3 runs (100 to 244 atoms): 36 to 526 s each on 16 vCPUs (AMD EPYC)."]}